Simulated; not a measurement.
{"formula": "Ra5HO4", "space_group": "C2/m", "property": "Bader charges", "method": {"name": "r²SCAN, with Bader's analysis of the density", "program": "our DFT code", "known_error": "In our tests on over 100 crystals, our DFT code's and VASP's mean charges of an element differed by 0.01 e in the median, and by about 0.3 e at most, in perchlorates, where our DFT code's match a calculation with all the electrons."}, "notes": ["A Bader charge is not an oxidation state: in a salt it's usually smaller, and in an alloy it also counts how the atoms share the space.", "Our own script averages the atoms' charges, and gives any maximum of the density on a bond between two like atoms of a non-metal or metalloid to those atoms.", "Electrons between the atoms, as in an electride, count as an atom's unless the density has a maximum there.", "The values leave out spin–orbit coupling.", "The remaining notes are on the crystal's structure and ground state.", "Nearly all the compounds of Ra from which the hull is built are copies of like elements' compounds, so a missing competing phase is likelier than usual."], "values": {"mean_charges_e": {"Ra": 1.37, "O": -1.53, "H": -0.77}, "mean_basin_volumes_Å3": {"Ra": 30.4, "O": 17.7, "H": 13.9}}, "structure": {"cell": {"a": 13.513, "b": 4.038, "c": 10.001, "beta": 119.83}, "sites": [["Ra", "2a", 0, 0, 0], ["Ra", "4i", 0.2053, 0, 0.8094], ["Ra", "4i", 0.3953, 0, 0.6104], ["O", "4i", 0.1989, 0, 0.3065], ["O", "4i", 0.3965, 0, 0.0978], ["H", "2c", 0, 0, 0.5]], "relaxed_in": "r²SCAN", "starting_structure": "a guess, made by putting other elements into another crystal's structure, with its cell estimated from like compounds, by learned potentials and a fit to DFT's volumes"}, "ground_state": {"method": "r²SCAN", "program": "our DFT code", "energy_above_hull_meV_per_atom": 60, "magnetic_order": "none"}, "run_times": {"this_property": ["Our DFT code, r²SCAN single point with Bader charges (10 atoms, 400 k-points): 17 s on 16 vCPUs (Intel Xeon)."]}}